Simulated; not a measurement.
{"material": "Pbcn Rh₂S₃(100) on F-43m ZrCoBi(100)", "family": "junctions of semiconductors and insulators", "design": {"substrate": "ZrCoBi", "film": "Rh2S3", "fit": 1}, "method": "One abrupt interface between two stoichiometric slabs in vacuum, at 0 K, with the film strained to the substrate. Indices are on the axes of each space group's standard setting. Each crystal was relaxed beforehand in r²SCAN+rVV10 in VASP. The learned potential PET-MAD ranked its faces and endings, and with D3 chose the arrangement, and but for magnetic metals and some other magnets set the film's thinning and inner displacements and each slab's far face, which DFT holds as they are. r²SCAN+rVV10 in our DFT code (PAW, 480 eV, dipole correction) relaxed up to 6 Å on each side of the interface, and the same atoms of each slab alone, for up to three pairs of endings. The values are those of the pair with the highest work of separation less the cost of its two cuts, which is the potential's less what the bare slabs gain in DFT. Band edges are those of the unstrained bulk crystals in HSE06, plus any spin–orbit shift from r²SCAN in VASP, lined up by the atoms' potentials in each slab's middle, and followed to the interface along any field there.", "check_against_measurements": {"summary": "The valence offsets were compared with published measurements on 103 pairs, whatever face was measured, and the conduction offsets on 40, many of them derived from measured gaps. They were 0.91 and 0.93 eV off (root mean square). Half of the valence offsets were within 0.38 eV, but 19 missed by over 1 eV, and the worst by 3.9 eV. Sorted afterwards, those with a face that is said to be made neutral by a partly filled plane, or with a warning of a field, did no better than predicting no change, and those with a gap of over 6 eV were about 1.2 eV off. The work and the dipole are unchecked. About a fifth of the library was added after this comparison: most of its magnets, ordered alloys and semimetals, every crystal of over 24 atoms, and those with Pr, Nd or a noble gas.", "properties": {"valence offset": {"bar": "missed, with a mean error in a change of 0.92 eV, against a bar of 0.35 and 1.76 for predicting no change", "least_change_taken_as_resolved": "0.95 eV"}, "conduction offset": {"bar": "missed, with a mean error in a change of 0.70 eV, against a bar of 0.35 and 1.42 for predicting no change", "least_change_taken_as_resolved": "0.95 eV"}}}, "known_limit": "Our DFT code often warns that a k-mesh, which is shifted off Γ, lacks the crystal's symmetry. For 107 bulk crystals with that warning, the HSE06 gaps were within 0.1 eV of VASP's. Its effect on the slabs is untested.", "warnings": ["Nothing tests how far the two crystals would react in time, or whether this interface could be grown. Other faces, endings or oxygen contents can give very different values."], "caution": "Some of these results are doubtful; see the notes after them.", "substrate": {"formula": "ZrCoBi", "space_group": "F-43m", "lattice_lengths_A": [6.167, 6.167, 6.167], "face": "(100)", "cells_in_the_ending": 2, "outer_planes_before_relaxing": "Co, Zr₂Bi₂ at 1.5 Å", "on_the_relaxed_bare_face": "each element's outermost atom lies at a depth of 0.0 Å for Co, 1.0 Å for Bi and 1.3 Å for Zr", "hse06_gap_eV": 1.3, "r2scan_rvv10_gap_without_spin_orbit_coupling_eV": 1.14, "spin_orbit_coupling_included": true, "bare_ionisation_energy_eV": 4.37, "bare_electron_affinity_eV": 3.08}, "film": {"formula": "Rh2S3", "space_group": "Pbcn", "lattice_lengths_A": [8.486, 5.989, 6.145], "face": "(100)", "cells_in_the_ending": 1, "outer_planes_before_relaxing": "S₂, Rh₂ at 0.4 Å, S₂ at 1.3 Å, Rh₂ at 2.2 Å", "on_the_relaxed_bare_face": "each element's outermost atom lies at a depth of 0.0 Å for S and 0.5 Å for Rh", "note": "The lattice lengths are the unstrained crystal's, and the bare levels the strained film's.", "hse06_gap_eV": 1.14, "r2scan_rvv10_gap_without_spin_orbit_coupling_eV": 0.46, "spin_orbit_coupling_included": true, "bare_ionisation_energy_eV": 5.67, "bare_electron_affinity_eV": 4.52}, "fit": "1 cell of Rh₂S₃(100) on 2 of ZrCoBi(100), with [001] along [001], in 38.0 Å² and 108 atoms; the film is strained by +3.0% and +0.4% in the plane and −0.9% along its normal", "values": {"valence_offset_eV": 0.14, "conduction_offset_eV": -0.01, "work_of_separation_J_per_m2": 2.48, "shortest_distance_across_A": 2.2, "interface_dipole_eV": 1.43, "alignment": "between types I and II, as the two conduction edges are nearly level"}, "standard_errors": {}, "definitions": {"valence_offset_eV": "The film's valence edge less the substrate's.", "conduction_offset_eV": "The film's conduction edge less the substrate's.", "work_of_separation_J_per_m2": "The energy to part the interface into two relaxed slabs, with the film still strained.", "shortest_distance_across_A": "The shortest distance between an atom of the substrate and one of the film.", "interface_dipole_eV": "How far joining raises the film's levels against the substrate's, from where a common vacuum level puts them."}, "search": ["the learned potential PET-MAD, with D3's dispersion, relaxed 32 placings, and has a work of separation of 2.50 J/m² for this one", "ZrCoBi(100) is made neutral by a partly filled outer plane, and ends, before relaxing and in 2 cells of its face, in Co, Zr₂Bi₂ at 1.5 Å", "Rh₂S₃ ends, before relaxing and in one cell of its face, in S₂, Rh₂ at 0.4 Å, S₂ at 1.3 Å, Rh₂ at 2.2 Å"], "other_endings": [], "bonding": "shortest distance across 2.20 Å (S–Co, the film's atom first); contacts within 1.17 times their covalent radii and 0.7 Å of both atoms' shortest: S–Co 5.3 per nm² at 2.20–2.66 Å, S–Zr 5.3 per nm² at 2.49–2.60 Å, Rh–Co 5.3 per nm² at 2.63–2.89 Å, Rh–Bi 5.3 per nm² at 2.94–3.00 Å", "structure": {"cell_A": [[4.361, 4.361, 0.0], [-4.361, 4.361, 0.0], [0.0, 0.0, 64.0]], "symbols": "Co Zr Bi Zr Bi Co Co Zr Bi Zr Bi Co Co Zr Bi Zr Bi Co Co Zr Bi Zr Bi Co Co Zr Bi Zr Bi Co Co Zr Bi Zr Bi Co Co Zr Bi Zr Bi Co Co Zr Bi Zr Bi Co S S Rh Rh S S Rh Rh S S S S Rh Rh S S Rh Rh S S S S Rh Rh S S Rh Rh S S S S Rh Rh S S Rh Rh S S S S Rh Rh S S Rh Rh S S S S Rh Rh S S Rh Rh S S", "substrate_atoms": 48, "positions_from_the_learned_potential_A": [[0.0, 6.55, 7.66], [-1.97, 6.55, 9.0], [0.0, 4.16, 8.65], [1.98, 6.55, 9.0], [0.0, 0.21, 8.65], [-2.18, 4.37, 10.4], [2.19, 4.37, 10.4], [-0.0, 8.72, 11.86], [-2.18, 2.19, 11.97], [0.0, 4.37, 11.86], [2.17, 2.18, 11.97], [-0.0, 6.54, 13.46], [0.0, 2.18, 13.46], [2.18, 2.18, 15.0], [-0.0, 4.36, 15.0], [-2.18, 2.18, 15.0], [0.0, 0.0, 15.0], [-2.18, 4.36, 16.54], [2.18, 4.36, 16.54], [-4.36, 4.36, 18.08], [-2.18, 2.18, 18.08], [0.0, 4.36, 18.08], [2.18, 2.18, 18.08], [0.0, 6.54, 19.63], [0.0, 2.18, 19.63], [2.18, 2.18, 21.17], [0.0, 4.36, 21.17], [-2.18, 2.18, 21.17], [0.0, 0.0, 21.17], [-2.18, 4.36, 22.71], [2.18, 4.36, 22.71], [-4.36, 4.36, 24.25], [-2.18, 2.18, 24.25], [0.0, 4.36, 24.25], [2.18, 2.18, 24.25], [0.0, 6.54, 25.79], [0.0, 2.18, 25.79], [2.17, 2.19, 27.35], [-0.02, 4.36, 27.3], [2.18, 6.53, 27.3], [-4.35, 4.35, 27.36], [-2.18, 4.41, 28.89], [2.17, 4.35, 28.81], [-4.29, 4.36, 30.59], [-2.14, 2.15, 30.31], [0.0, 4.43, 30.34], [2.18, 2.25, 30.47], [-0.12, 2.24, 31.89], [1.91, 2.56, 56.34], [-1.14, 1.25, 56.34], [-0.38, 7.86, 55.83], [-0.2, 3.33, 55.83], [0.11, 5.53, 55.15], [-2.54, 3.81, 55.15], [2.23, 5.94, 54.18], [-2.13, 5.93, 54.18], [0.08, 2.49, 53.74], [3.15, 3.79, 53.74], [1.01, 5.97, 52.16], [-2.09, 4.72, 52.16], [0.05, 3.78, 51.78], [0.07, 8.12, 51.78], [-0.27, 1.64, 50.88], [2.3, 3.44, 50.88], [-2.38, 5.67, 49.99], [1.97, 5.68, 49.99], [-3.33, 3.48, 49.61], [-0.23, 4.73, 49.61], [1.95, 2.55, 47.95], [-1.15, 1.3, 47.95], [-0.21, 7.86, 47.57], [-0.2, 3.49, 47.57], [0.12, 5.62, 46.68], [-2.45, 3.82, 46.68], [2.24, 5.95, 45.78], [-2.12, 5.96, 45.78], [0.09, 2.54, 45.4], [3.19, 3.79, 45.41], [1.01, 5.97, 43.75], [-2.09, 4.72, 43.75], [0.06, 3.78, 43.37], [0.07, 8.13, 43.37], [-0.27, 1.64, 42.48], [2.3, 3.44, 42.47], [-2.38, 5.67, 41.58], [1.97, 5.68, 41.58], [-3.33, 3.48, 41.2], [-0.23, 4.73, 41.2], [1.95, 2.55, 39.55], [-1.15, 1.3, 39.54], [-0.21, 7.86, 39.17], [-0.2, 3.49, 39.16], [0.12, 5.62, 38.27], [-2.45, 3.82, 38.27], [2.25, 5.94, 37.37], [-2.13, 5.95, 37.38], [0.09, 2.53, 37.0], [3.19, 3.78, 37.0], [1.0, 5.94, 35.38], [-2.12, 4.69, 35.4], [0.05, 3.74, 35.02], [0.03, 8.1, 34.98], [-0.36, 1.66, 34.0], [2.28, 3.36, 34.05], [-2.46, 5.54, 33.22], [1.85, 5.6, 33.18], [0.92, 7.78, 32.82], [-0.29, 4.59, 32.78]], "relaxed_positions_A": [[0.0, 6.55, 7.66], [-1.97, 6.55, 9.0], [0.0, 4.16, 8.65], [1.98, 6.55, 9.0], [0.0, 0.21, 8.65], [-2.18, 4.37, 10.4], [2.19, 4.37, 10.4], [0.0, 8.72, 11.86], [-2.18, 2.19, 11.97], [0.0, 4.37, 11.86], [2.17, 2.18, 11.97], [0.0, 6.54, 13.46], [0.0, 2.18, 13.46], [2.18, 2.18, 15.0], [0.0, 4.36, 15.0], [-2.18, 2.18, 15.0], [0.0, 0.0, 15.0], [-2.18, 4.36, 16.54], [2.18, 4.36, 16.54], [-4.36, 4.36, 18.08], [-2.18, 2.18, 18.08], [0.0, 4.36, 18.08], [2.18, 2.18, 18.08], [0.0, 6.54, 19.63], [0.0, 2.18, 19.63], [2.18, 2.18, 21.17], [0.0, 4.36, 21.17], [-2.18, 2.18, 21.17], [0.0, 0.0, 21.17], [-2.18, 4.36, 22.71], [2.18, 4.36, 22.71], [-4.36, 4.36, 24.25], [-2.18, 2.18, 24.25], [0.0, 4.36, 24.25], [2.18, 2.18, 24.25], [0.0, 6.54, 25.79], [0.0, 2.18, 25.79], [2.17, 2.18, 27.34], [-0.0, 4.37, 27.31], [2.2, 6.53, 27.3], [-4.35, 4.35, 27.37], [-2.16, 4.41, 28.9], [2.18, 4.34, 28.84], [-4.29, 4.4, 30.56], [-2.17, 2.15, 30.35], [0.01, 4.38, 30.38], [2.23, 2.23, 30.49], [-0.1, 2.18, 31.89], [1.88, 2.57, 56.38], [-1.17, 1.27, 56.37], [-0.41, 7.88, 55.87], [-0.23, 3.35, 55.87], [0.08, 5.54, 55.18], [-2.57, 3.83, 55.18], [2.2, 5.95, 54.21], [-2.16, 5.95, 54.21], [0.05, 2.51, 53.78], [3.12, 3.8, 53.78], [0.98, 5.99, 52.19], [-2.12, 4.73, 52.2], [0.02, 3.79, 51.81], [0.04, 8.13, 51.81], [-0.3, 1.66, 50.92], [2.27, 3.46, 50.91], [-2.41, 5.68, 50.02], [1.94, 5.69, 50.02], [-3.36, 3.49, 49.64], [-0.26, 4.74, 49.64], [1.92, 2.56, 47.99], [-1.18, 1.31, 47.98], [-0.24, 7.88, 47.61], [-0.23, 3.5, 47.6], [0.09, 5.64, 46.72], [-2.48, 3.84, 46.71], [2.21, 5.96, 45.82], [-2.15, 5.97, 45.82], [0.06, 2.55, 45.44], [3.16, 3.8, 45.44], [0.98, 5.98, 43.78], [-2.12, 4.73, 43.78], [0.03, 3.79, 43.4], [0.04, 8.14, 43.4], [-0.3, 1.66, 42.51], [2.27, 3.46, 42.51], [-2.41, 5.68, 41.62], [1.94, 5.69, 41.61], [-3.36, 3.49, 41.24], [-0.26, 4.74, 41.23], [1.92, 2.56, 39.58], [-1.18, 1.31, 39.58], [-0.24, 7.88, 39.2], [-0.23, 3.5, 39.2], [0.09, 5.64, 38.31], [-2.48, 3.84, 38.3], [2.22, 5.95, 37.41], [-2.15, 5.98, 37.41], [0.06, 2.53, 37.02], [3.15, 3.8, 37.03], [0.98, 5.97, 35.4], [-2.14, 4.71, 35.42], [0.03, 3.75, 35.02], [0.01, 8.15, 35.0], [-0.38, 1.67, 34.01], [2.27, 3.4, 34.06], [-2.42, 5.59, 33.24], [1.84, 5.68, 33.21], [0.93, 7.84, 32.84], [-0.29, 4.67, 32.84]], "largest_force_eV_per_A": 0.043}, "notes_on_the_results": {"warnings": ["Alone, the slab of ZrCoBi has states deep in its gap, as a face that isn't fully reconstructed does. Its bare levels, the dipole and the work may therefore be far from a real surface's, and so may the line-up where the crystals hardly bond.", "The joined cell has next to no gap in r²SCAN, so the offsets depend on how the states there are filled."]}, "run_times": ["structure search with the learned potential PET-MAD and D3 (108 atoms): 189 s on 16 vCPUs (AMD EPYC).", "r²SCAN+rVV10 potentials and edges of a bulk crystal in our DFT code, 2 runs (3 to 20 atoms): 6 to 7 s each on 16 vCPUs (AMD EPYC).", "HSE06 band edges of a bulk crystal in our DFT code (3 atoms): 12 s on 16 vCPUs (Intel Xeon).", "HSE06 band edges of a bulk crystal in our DFT code (20 atoms): 10 s on 60 vCPUs (AMD EPYC).", "r²SCAN+rVV10 relaxation of a slab in our DFT code, 3 runs (48 to 108 atoms): 124 to 694 s each on 16 vCPUs (AMD EPYC, Intel Xeon).", "r²SCAN+rVV10 single point of a slab in our DFT code, 3 runs (48 to 108 atoms): 36 to 239 s each on 16 vCPUs (AMD EPYC, Intel Xeon)."]}